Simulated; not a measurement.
{"formula": "Gd3Au4Al2", "space_group": "C2/m", "property": "magnetic ground state among collinear orders", "method": {"name": "r²SCAN", "program": "dft", "known_error": "On compounds whose moments are Gd's in our tests, it told rightly whether a magnet has a net moment or is an antiferromagnet in 74 of 88, and gave a net moment to 14 of the 68 antiferromagnets. Its competing phases and elements may have used any of our builds. Put on one zero, their energies agreed within 0.13 meV per atom in nine of ten, but about one magnetic run in fifty ended in another state."}, "notes": ["The moments are spins alone, and a site's is that within a sphere whose radius is about 0.4 of its atom's shortest bond.", "A label such as Gd1 counts that element's sites, in the structure's order.", "The values with spin–orbit coupling rest on a further run, with no atom moved and the spins started along c. All the others leave it out.", "r²SCAN can choose the wrong magnetic order in a metal."], "caution": "Some of these results are doubtful; see the notes after them.", "structure": {"cell": {"a": 10.909, "b": 4.529, "c": 8.682, "beta": 114.89}, "sites": [["Gd", "2a", 0, 0, 0], ["Gd", "4i", 0.3587, 0, 0.3099], ["Au", "4i", 0.0853, 0, 0.4061], ["Au", "4i", 0.2837, 0, 0.9266], ["Al", "4i", 0.3411, 0, 0.6679]], "relaxed_in": "r²SCAN", "starting_structure": "a guess, made by putting other elements into another crystal's structure, and relaxing or resizing it with learned potentials"}, "values": {"magnetic_order": "antiferromagnetic", "kind_of_order_is_decided_in_this_method": true, "net_moment_μB_per_formula_unit": 0.0, "site_moments_μB": {"Gd1": [7.13, -7.13], "Gd2": [7.1, -7.1]}, "with_spin_orbit": {"sizes_of_spin_moments_μB": {"Gd": 7.08}}, "without_it_on_the_same_k_points": {"sizes_of_spin_moments_μB": {"Gd": 7.11}}, "list_of_orders": [{"order": "the ground state's order (spins opposed in all of the Gd2–Gd2 pairs at 3.46 Å, none of the Gd1–Gd2 pairs at 3.72 Å and all at 4.26 Å)", "energy_meV_per_magnetic_atom": -13.6}, {"order": "spins opposed in all of the Gd2–Gd2 pairs at 3.46 Å, all of the Gd1–Gd2 pairs at 3.72 Å and half at 4.26 Å", "energy_meV_per_magnetic_atom": -11.0}, {"order": "spins opposed in none of the Gd2–Gd2 pairs at 3.46 Å, all of the Gd1–Gd2 pairs at 3.72 Å and half at 4.26 Å", "energy_meV_per_magnetic_atom": -8.8}, {"order": "parallel spins", "energy_meV_per_magnetic_atom": 0}]}, "ground_state": {"method": "r²SCAN", "program": "dft", "energy_above_hull_meV_per_atom": 0}, "notes_on_the_results": {"notes": ["By their coarse meshes of k-points, the list's energies can be several meV off.", "Spins are opposed in all of the Gd2–Gd2 pairs at 3.44 Å and in none of the Gd1–Gd2 pairs at 3.70 Å.", "This is the lowest state found from 13 collinear starts. The list's distances and energies, per Gd, are from rougher runs with fewer k-points, on the structure relaxed from parallel spins. With the two compared states relaxed and with the full k-points, this state lies 11.8 meV per Gd below parallel spins. The list leaves out further states, from −5.8 up."]}}